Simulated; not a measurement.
{"formula": "FrGdZnSe3", "space_group": "Cmcm", "property": "magnetic ground state among collinear orders", "method": {"name": "r²SCAN+rVV10", "program": "dft", "known_error": "On compounds whose moments are Gd's in our tests, it told rightly whether a magnet has a net moment or is an antiferromagnet in 74 of 88, and gave a net moment to 14 of the 68 antiferromagnets."}, "notes": ["The moments are spins alone, and a site's is that within a sphere whose radius is about 0.4 of its atom's shortest bond.", "The values with spin–orbit coupling rest on a further run, with no atom moved and the spins started along c. All the others leave it out.", "Nearly all the compounds of Fr from which the hull is built are copies of like elements' compounds, so a missing competing phase is likelier than usual.", "The gap in r²SCAN+rVV10 is typically 20 to 30% too narrow, by our tests.", "With spin–orbit coupling a gap in r²SCAN+rVV10 is usually too narrow, so it needn't be nearer the real one than the gap without."], "caution": "Some of these results are doubtful; see the notes after them.", "values": {"magnetic_order": "antiferromagnetic", "kind_of_order_is_decided_in_this_method": true, "net_moment_μB_per_formula_unit": 0.0, "site_moments_μB": {"Gd": [6.98, -6.98]}, "with_spin_orbit": {"sizes_of_spin_moments_μB": {"Gd": 6.95}}, "without_it_on_the_same_k_points": {"sizes_of_spin_moments_μB": {"Gd": 6.98}}, "list_of_orders": [{"order": "the ground state's order (spins opposed in all of the Gd–Gd pairs at 4.17 Å, all at 5.51 Å and half at 8.32 Å)", "energy_meV_per_magnetic_atom": -2.7}, {"order": "spins opposed in all of the Gd–Gd pairs at 4.17 Å, half at 5.51 Å and half at 8.32 Å", "energy_meV_per_magnetic_atom": -1.9}, {"order": "spins opposed in none of the Gd–Gd pairs at 4.17 Å, all at 5.51 Å and none at 8.32 Å", "energy_meV_per_magnetic_atom": -1.4}, {"order": "spins opposed in none of the Gd–Gd pairs at 4.17 Å, all at 5.51 Å and all at 8.32 Å", "energy_meV_per_magnetic_atom": -1.4}, {"order": "parallel spins", "energy_meV_per_magnetic_atom": 0}]}, "structure": {"cell": {"a": 4.167, "b": 16.111, "c": 11.011}, "sites": [["Fr", "4c", 0, 0.26, 0.25], ["Gd", "4a", 0, 0, 0], ["Zn", "4c", 0, 0.5406, 0.25], ["Se", "4c", 0, 0.948, 0.25], ["Se", "8f", 0, 0.3825, 0.5602]], "relaxed_in": "r²SCAN+rVV10", "starting_structure": "a guess, made by putting other elements into another crystal's structure, with its cell estimated from like compounds, by learned potentials and a fit to DFT's volumes"}, "ground_state": {"method": "r²SCAN+rVV10", "program": "dft", "energy_above_hull_meV_per_atom": 0}, "notes_on_the_results": {"notes": ["By their coarse meshes of k-points, the list's energies can be several meV off.", "Spins are opposed in all of the Gd–Gd pairs at 4.17 Å and in all at 5.51 Å. The spins form alternating (112) layers, 3.3 Å apart. The pairs that Se bridges at over 140° are Gd–Se–Gd at 5.51 Å (146°), all opposed.", "This is the lowest state found from nine collinear starts. The list's distances and energies, per Gd, are from rougher runs with fewer k-points, on the structure relaxed from parallel spins. With the full k-points, and relaxed only where that promised a gain, this state lies 2.4 meV per Gd below parallel spins. Relaxing this order promised next to no gain, so its structure is the one to which the parallel start relaxed. The list leaves out further states, from −1.2 up.", "The ground state's band edges weren't searched for again with spin–orbit coupling, so its gap with that may be too wide."]}}